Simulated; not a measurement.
{"property": "segregation of a dopant, solute or vacancy to a planar fault", "host": "ZnS", "host_structure": "zinc-blende", "fault": "intrinsic stacking fault on (1 1 1)", "guest": "Br on a site of S, at a charge of +1", "series": ["Guests on sites of S at the intrinsic stacking fault on (1 1 1) in zinc-blende ZnS"], "definition": "A segregation energy is that of the cell with the guest at a site, less that with it at the reference, 12.1 Å from the fault's middle. A negative one means that the fault binds the guest. The cell has a uniform background of opposite charge, and no free carriers. The record is for this charge alone, which needn't be the stable one. The fault is polar: in r²SCAN an electron's potential energy steps by +0.022 eV across it, as the height rises towards the cation face. So a positive guest lies 0.022 eV higher anywhere below the fault, until free carriers screen the step. Its energies are shifted to count from the crystal on the other side, with the repeated cell's own field taken out. Every method takes r²SCAN's step, so they agree more than they otherwise would.", "method": "r²SCAN, with plane waves and PAW, in a fixed periodic cell of 192 sites, in which the faults lie 25 Å apart and the guest 13.2 Å from its images. The learned potential PET-MAD, which knows no charge, relaxed 24 starts, with the guest or its neighbours pushed off each site. r²SCAN relaxed every atom, from each ideal site, shaken and without symmetry. The plane waves faded out smoothly about a cutoff of 360 eV, with Gaussian smearing of 0.01 eV, and energies are taken to zero width. The k-mesh was 2×2×1, shifted off Γ. The DFT code's search for lower electronic states ran on each final structure, and included magnetic ones. HSE06 and PBEsol repeated the main sites as single points on r²SCAN's structures, at 300 and 300 eV. The structures were scaled by 0.994 for PBEsol, which brings the pure host to that functional's own volume. There is no spin–orbit coupling, and no vibration or temperature. Neighbours are listed out to 2.85 Å, or to 1.22 times the nearest one's distance if that is more.", "known_errors": "No segregation energy has been checked against a measurement. Wider or longer cells moved ten guests' energies by 0.003 eV (3%) on average, and at most by 0.019. A search with about three times the starts, and harder shakes, changed one of 32 cases drawn at random by over 0.01 eV: an interstitial H, by 0.08. None of those guests had a lone pair.", "segregation_energy_on_the_site_nearest_the_fault's_middle_eV": {"r2SCAN": -0.001, "HSE06": 0.007, "PBEsol": -0.001}, "agreement": "Every method is within 0.01 of zero.", "lowest_site_near_the_fault": {"height_ang": 2.73, "segregation_energy_eV": {"r2SCAN": -0.012, "HSE06": -0.01, "PBEsol": -0.011}}, "sites": [{"height_ang": -0.39, "segregation_energy_eV": {"r2SCAN": -0.001, "HSE06": 0.007, "PBEsol": -0.001}, "r2SCAN": {"without_the_guest": {"stacking": "hexagonal", "neighbours_ang": "4 Zn at 2.337", "bader_charge_e": -0.98}, "neighbours_ang": "3 Zn at 2.638, 1 Zn at 2.648", "move_off_the_site_ang": 0.01, "bader_charge_e": -0.58, "gap_on_a_mesh_that_misses_the_band_edges_eV": 3.21}}, {"height_ang": 2.73, "segregation_energy_eV": {"r2SCAN": -0.012, "HSE06": -0.01, "PBEsol": -0.011}, "r2SCAN": {"without_the_guest": {"stacking": "hexagonal", "neighbours_ang": "4 Zn at 2.335", "bader_charge_e": -0.97}, "neighbours_ang": "3 Zn at 2.634, 1 Zn at 2.655", "move_off_the_site_ang": 0.01, "bader_charge_e": -0.58, "gap_on_a_mesh_that_misses_the_band_edges_eV": 3.22}}, {"height_ang": -3.51, "segregation_energy_eV": {"r2SCAN": 0.019}, "r2SCAN": {"without_the_guest": {"stacking": "cubic", "neighbours_ang": "4 Zn at 2.336", "bader_charge_e": -0.97}, "neighbours_ang": "3 Zn at 2.637, 1 Zn at 2.645", "move_off_the_site_ang": 0.01, "bader_charge_e": -0.58, "gap_on_a_mesh_that_misses_the_band_edges_eV": 3.18}}, {"height_ang": 5.84, "segregation_energy_eV": {"r2SCAN": -0.004}, "r2SCAN": {"without_the_guest": {"stacking": "cubic", "neighbours_ang": "4 Zn at 2.334", "bader_charge_e": -0.97}, "neighbours_ang": "3 Zn at 2.632, 1 Zn at 2.657", "move_off_the_site_ang": 0.01, "bader_charge_e": -0.58, "gap_on_a_mesh_that_misses_the_band_edges_eV": 3.19}}, {"height_ang": -9.74, "segregation_energy_eV": {"r2SCAN": 0.022}, "r2SCAN": {"without_the_guest": {"stacking": "cubic", "neighbours_ang": "4 Zn at 2.334", "bader_charge_e": -0.97}, "neighbours_ang": "3 Zn at 2.634, 1 Zn at 2.646", "move_off_the_site_ang": 0.0, "bader_charge_e": -0.57, "gap_on_a_mesh_that_misses_the_band_edges_eV": 3.14}}, {"height_ang": 12.07, "role": "the reference", "stands_at_eV": 0.0, "r2SCAN": {"without_the_guest": {"stacking": "cubic", "neighbours_ang": "4 Zn at 2.334", "bader_charge_e": -0.97}, "neighbours_ang": "3 Zn at 2.634, 1 Zn at 2.646", "move_off_the_site_ang": 0.0, "bader_charge_e": -0.57, "gap_on_a_mesh_that_misses_the_band_edges_eV": 3.14}}], "clean_fault_r2SCAN": {"energy_mJ_per_m2": 12.4, "expansion_along_the_normal_ang": 0.019, "volume_for_each_site_ang3": 19.59}, "perfect_crystal_r2SCAN": {"space_group": "F-43m (216)", "unstrained_cell_to_which_the_indices_refer": {"a_ang": 5.39, "b_ang": 5.39, "c_ang": 5.39, "alpha": 90.0, "beta": 90.0, "gamma": 90.0}, "bulk_modulus_at_fixed_shape_and_sites_GPa": 79, "unstrained_gap_eV": 2.71}, "structures_r2SCAN": {"about": "The atoms are those nearest the guest, in Å from it, with z along the fault's normal.", "cell_ang": [[11.435, -6.602, 0.0], [0.0, 13.203, 0.0], [0.0, 0.0, 24.915]], "at_a_height_of_-0.39_ang": ["Br 0.000 0.000 0.000", "Zn 0.000 -2.483 0.890", "Zn 2.150 1.241 0.890", "Zn -2.151 1.242 0.890", "Zn 0.000 0.000 -2.648", "S 1.908 3.332 -0.004", "S 3.840 -0.013 -0.004", "S -1.931 -3.319 -0.004", "S 1.931 -3.319 -0.004", "S -3.840 -0.013 -0.004", "S -1.908 3.332 -0.004", "S 1.932 1.115 -3.135", "S 0.000 -2.231 -3.135", "S -1.932 1.115 -3.135", "S 1.918 1.107 3.159", "S 0.000 -2.215 3.159", "S -1.918 1.107 3.159", "Zn 0.000 0.000 3.914"], "at_the_reference": ["Br 0.000 0.000 0.000", "Zn -2.149 -1.241 0.885", "Zn 0.000 2.481 0.885", "Zn 2.148 -1.240 0.885", "Zn 0.000 0.000 -2.646", "S 1.929 3.319 -0.009", "S 3.839 0.012 -0.009", "S -1.910 -3.330 -0.009", "S 1.909 -3.330 -0.009", "S -3.839 0.012 -0.009", "S -1.929 3.319 -0.009", "S 1.932 1.115 -3.132", "S 0.000 -2.230 -3.132", "S -1.932 1.115 -3.131", "S -1.911 -1.103 3.150", "S 0.000 2.206 3.150", "S 1.910 -1.103 3.150"]}, "run_times": ["r²SCAN relaxation of the perfect crystal, in the DFT code (2 atoms): 7 s on 8 vCPUs (AMD EPYC).", "r²SCAN relaxation of a fault, with single points of it and of the perfect crystal, in the DFT code, 2 runs (16 to 28 atoms): 29 to 82 s each on 16 vCPUs (AMD EPYC).", "a search of a guest's sites and forms on the learned potential PET-MAD (192 atoms): 98 s on 16 vCPUs (AMD EPYC).", "r²SCAN runs of the wide cell without a guest, in the DFT code, 2 runs (192 atoms): 26 to 81 s each on 16 vCPUs (AMD EPYC, AMD EPYC 9755).", "r²SCAN relaxation and single point of a guest at one site, in the DFT code, 6 runs (192 atoms): 324 to 456 s each on 16 vCPUs (AMD EPYC 9755, Intel Xeon 6975P-C).", "HSE06 single points on r²SCAN's structures, in the DFT code (192 atoms): 45 s on one H100.", "PBEsol search for the perfect crystal's volume, in the DFT code (2 atoms): 4 s on 8 vCPUs (AMD EPYC).", "PBEsol single points on r²SCAN's structures, in the DFT code, 3 runs (192 atoms): 152 to 175 s each on 16 vCPUs (AMD EPYC 9755)."]}